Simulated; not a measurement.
{"formula": "YCu2In5", "space_group": "Immm", "property": "plasma frequency and Fermi velocity", "method": {"name": "r²SCAN", "program": "The DFT code and BoltzTraP2 26.3.1", "known_error": "In our tests on 28 metals, its plasma frequencies missed the measured ones by 13% in the median and were mostly too high, most of all in the magnets Fe and FeSn, at 1.7 and 2.6 times the measured."}, "notes": ["BoltzTraP2 interpolated the bands from 560 irreducible k-points. The sums over the Fermi surface are at 300 K, without spin–orbit coupling. The plasma frequency is Drude's, unscreened. All electrons are taken to have one mean free path λ, which isn't calculated. Correlations that make electrons heavier are left out."], "structure": {"cell": {"a": 4.254, "b": 7.788, "c": 10.43}, "sites": [["Y", "2a", 0, 0, 0], ["Cu", "4j", 0.5, 0, 0.2429], ["In", "2d", 0.5, 0, 0.5], ["In", "8l", 0, 0.1964, 0.3493]], "relaxed_in": "r²SCAN", "starting_structure": "a guess, made by putting other elements into a known structure and scaling its cell"}, "values": {"plasma_frequency_eV": 4.89, "rms_fermi_velocity_1e5_m_per_s": 8.59, "resistivity_times_mean_free_path_1e-16_ohm_m2": 18.5, "lowest_plasma_frequency_eV": 4.16, "highest_plasma_frequency_eV": 5.49, "resistivity_times_mean_free_path_along_best_axis_1e-16_ohm_m2": 15.2, "resistivity_times_mean_free_path_along_worst_axis_1e-16_ohm_m2": 24.6}, "ground_state": {"method": "r²SCAN", "program": "dft", "energy_above_hull_meV_per_atom": 132, "magnetic_order": "none"}, "notes_on_the_results": {"notes": ["The plasma frequency is 5.49 eV along a, 4.93 along c and 4.16 along b, with a root mean square of 4.89. On their own k-mesh, these sums have 0.27 states per eV and atom at the Fermi level.", "The resistivity times λ is 15.2 × 10⁻¹⁶ Ω m² along a, 18.0 along c and 24.6 along b, with a harmonic mean of 18.5."]}, "run_times": {"this_property": ["r²SCAN single point with band energies (8 atoms, 288 k-points, bands at 98 k-points): 21 s on 4 vCPUs (Intel Xeon).", "r²SCAN single point with band energies, 4 runs (8 atoms, 288 k-points): from 13 s (bands at 244 k-points) to 21 s (bands at 560 k-points) on 16 vCPUs (AMD EPYC), summing to 68 s.", "BoltzTraP2, band interpolation and Boltzmann transport, 3 runs (8 atoms, 5 bands): from 7 s (98 irreducible k-points) to 9 s (560 irreducible k-points) on 4 vCPUs, summing to 25 s.", "Together these used 21 vCPU-minutes."]}}